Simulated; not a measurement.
{"formula": "Lu3ScO6", "space_group": "R-3", "property": "pair of antisites", "of": {"defect": "Lu and Sc on each other's sites", "charge": 0}, "method": {"name": "r²SCAN supercell, relaxed in a fixed cell", "program": "dft", "known_error": "It wasn't checked against measurement; in our tests larger cells changed it by up to 0.52 eV, and may change it by more where the two atoms aren't neighbours or leave their sites."}, "notes": ["Two nearby atoms of unlike elements, from among Lu and Sc, were exchanged in a supercell of 80 atoms that repeats every 10.8 Å, and all atoms were relaxed in the fixed cell.", "Only the neutral defect was calculated, though in a crystal with a gap a charged one may cost less.", "An element's sites are numbered in the order in which the structure lists them.", "The remaining notes are on the crystal's structure and ground state.", "The gap in r²SCAN is typically 20 to 30% too narrow, by our tests."], "structure": {"cell": {"a": 9.266, "c": 10.786}, "sites": [["Lu", "18f", 0.0411, 0.2666, 0.2062], ["Sc", "3a", 0, 0, 0], ["Sc", "3b", 0, 0, 0.5], ["O", "18f", 0.0258, 0.2112, 0.4024], ["O", "18f", 0.0279, 0.1865, 0.8771]], "relaxed_in": "r²SCAN", "starting_structure": "a guess, made by putting other elements into another crystal's structure, and relaxing or resizing it with learned potentials"}, "values": {"energy_to_exchange_two_nearby_atoms_eV": 0.35}, "ground_state": {"method": "r²SCAN", "program": "dft", "energy_above_hull_meV_per_atom": 0, "magnetic_order": "none"}, "notes_on_the_results": {"notes": ["The cheapest pair is Lu–Sc2 (3.35 Å), whose exchange takes 0.35 eV.", "The mean distance to the atoms that were nearest to each site goes from 2.24 to 2.17 Å with Sc on Lu's site (6 O, which end at 2.08 to 2.23 Å) and from 2.13 to 2.20 Å with Lu on Sc2's site (6 O).", "The crystal's gap in r²SCAN is 4.77 eV, and the swap leaves no level deep in it, and no free electrons or holes.", "A learned potential (PET-OMat) gave DFT its first guesses, and found no other low minimum by pushing the atoms around this pair, leaving aside any in which it goes back. Also relaxed: Lu–Sc1 (3.20 Å), 0.41 eV higher."]}, "run_times": {"this_property": ["The learned potential PET-OMat, relaxations of a supercell with an antisite pair (80 atoms, 2 defect positions): 33 s on 16 vCPUs (AMD EPYC).", "r²SCAN relaxation in a fixed cell, 3 runs (80 atoms, 5 k-points, 4 steps): 31 to 34 s each on 16 vCPUs (AMD EPYC), summing to 97 s.", "r²SCAN single point, 5 runs (80 atoms): from 42 s (5 k-points, spin-polarised) to 84 s (3×3×3 k-mesh) on 16 vCPUs (AMD EPYC), summing to 4.6 min.", "r²SCAN single point, 2 runs (20 atoms): 7 s (20 k-points) and 14 s (108 k-points) on 4 vCPUs (AMD EPYC).", "Together these used 1.8 vCPU-hours.", "Its runs, timed or not, include those on the perfect crystal."]}}